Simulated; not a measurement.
{"subject": "Segregation of Mo to the (21-31) twin boundary of Ru (hcp)", "series": ["Guests at the (21-31) twin boundary of Ru (hcp), in which the guest changes", "Mo at the grain boundaries of Ru (hcp), in which the boundary changes", "Mo at the (21-31) twin boundary of hcp metals, in which the host changes"], "method": "Plane-wave PAW r²SCAN, at a cutoff of 450 eV, with no spin–orbit coupling, zero-point energy or entropy. The periodic cell has 168 sites and one guest for every 0.93 nm² of the boundary, 8.9 Å from its images. Its size is fixed, and its second boundary, whose atoms are held, is 12.4 Å away. The learned potential PET-MAD proposed forms at the boundary from 31 starts. r²SCAN relaxed 7 of those forms, mostly the likeliest to be lowest. The perfect crystal, in a cell of 96 sites, was searched likewise. The starts had the guest both on sites and in holes, and an atom that it replaces goes to the perfect crystal. A guest beside a vacancy wasn't tried, and a large one may lie lower there. Relaxations ran to 0.015 eV/Å, looser than the program's default, on 4 k-points with a Gaussian smearing of 0.25 eV. Each energy is a single point on 25 k-points, at a smearing of 0.15 eV, with a search for lower electronic states, extrapolated to no smearing. In those the program solves a few k-points and interpolates to the rest, which isn't its default, and the search's trials take a coarser mesh. The other cells' meshes are about as dense. The other methods are such single points on r²SCAN's lowest structures, scaled to their own volume of Ru: PBEsol (360 eV, lengths × 0.9954) and RPBE (360 eV, lengths × 1.0116). Neighbours are an element's atoms up to 1.25 times as far as its nearest. A segregation energy is a form's energy less that of the guest's lowest form in the perfect crystal, so a negative one means that the boundary binds it. Whether the guest would dissolve or precipitate isn't tested.", "known_errors": "In our tests on 14 cases in metals, twice the area moved the lowest segregation energy by 0.04 eV on average (6% of the mean size, and at most 0.20 eV), and the change in the work of separation by 0.05 eV on average (5% of the mean size, and at most 0.39 eV). Harder searches on other potentials found a form over 0.05 eV lower, in the bulk or at the boundary, in none of 40 random cases, and on the faces in 1 of 40.", "lab_check": "This sort missed its lab check, of segregation energies in metals. Differences between guests' enthalpies in one metal were off by 0.43 eV, or 139% of their measured size. The median of three of our higher-energy boundaries stood for a polycrystal. Ours is the lowest site's energy at 0 K, while a measurement is made hot, and averages over many sites.", "clean_boundary": {"method": "r²SCAN", "crystal": "hcp", "disorientation_deg": 31.92, "energy_J_m2": 1.965, "excess_volume_A": 0.3, "work_of_separation_J_m2": 5.08, "roomiest_hole_radius_A": 2.09, "roomiest_hole_radius_in_the_bulk_A": 1.89, "repeat_in_coincidence_cells": 1, "found_by": "A search of 1,665 trials on interatomic potentials, ranked by the learned PET-MAD, varied the grains' slide, the boundary's number of atoms and its repeat, at the crystal's composition. r²SCAN relaxed the lowest candidates, and this is the lowest of those that ended soundly, or the simplest that ties with it."}, "in_the_perfect_crystal": [{"form": "in place of Ru", "r²SCAN": {"site_without_the_guest": {"neighbours": "12 Ru at a mean 2.67 Å", "Voronoi_volume_A3": 13.5}, "guest_to_neighbours_A": {"Ru": [2.65, 2.65, 2.65, 2.65, 2.65, 2.65, 2.72, 2.72, 2.72, 2.72, 2.72, 2.72]}, "guest_Voronoi_volume_A3": 13.7, "largest_move_of_the_host_A": 0.02, "guest_Bader_charge_e": 0.85, "guest_Hirshfeld_moment_muB": 0.0}, "PBEsol": {"guest_Hirshfeld_moment_muB": 0.0}, "RPBE": {"guest_Hirshfeld_moment_muB": 0.0}}], "at_the_boundary": [{"form": "in place of Ru, 0.6 Å from the plane (the roomiest site)", "such_places_per_nm2": 3.21, "r²SCAN": {"site_without_the_guest": {"neighbours": "10 Ru at a mean 2.72 Å", "Voronoi_volume_A3": 15.6}, "guest_to_neighbours_A": {"Ru": [2.46, 2.54, 2.64, 2.68, 2.7, 2.72, 2.84, 2.9, 2.93, 3.04]}, "guest_Voronoi_volume_A3": 15.9, "largest_move_of_the_host_A": 0.04, "guest_Bader_charge_e": 0.87, "guest_Hirshfeld_moment_muB": 0.0, "segregation_energy_eV": -0.33}, "PBEsol": {"guest_Hirshfeld_moment_muB": 0.0}, "RPBE": {"guest_Hirshfeld_moment_muB": 0.0}}, {"form": "in place of Ru, 2.2 Å from the plane", "such_places_per_nm2": 3.21, "r²SCAN": {"site_without_the_guest": {"neighbours": "12 Ru at a mean 2.71 Å", "Voronoi_volume_A3": 14.2}, "guest_to_neighbours_A": {"Ru": [2.62, 2.63, 2.64, 2.65, 2.67, 2.71, 2.72, 2.74, 2.76, 2.77, 2.8, 3.02]}, "guest_Voronoi_volume_A3": 14.4, "largest_move_of_the_host_A": 0.04, "guest_Bader_charge_e": 0.85, "guest_Hirshfeld_moment_muB": 0.0, "segregation_energy_eV": -0.2}}, {"form": "in place of Ru, 0.2 Å from the plane", "such_places_per_nm2": 3.21, "r²SCAN": {"site_without_the_guest": {"neighbours": "12 Ru at a mean 2.76 Å", "Voronoi_volume_A3": 14.9}, "guest_to_neighbours_A": {"Ru": [2.54, 2.59, 2.61, 2.75, 2.77, 2.79, 2.81, 2.84, 2.85, 2.88, 2.89, 2.89]}, "guest_Voronoi_volume_A3": 15.1, "largest_move_of_the_host_A": 0.05, "guest_Bader_charge_e": 0.8, "guest_Hirshfeld_moment_muB": 0.0, "segregation_energy_eV": -0.19}}, {"form": "in place of Ru, 2.4 Å from the plane", "such_places_per_nm2": 3.21, "r²SCAN": {"site_without_the_guest": {"neighbours": "11 Ru at a mean 2.67 Å", "Voronoi_volume_A3": 14.3}, "guest_to_neighbours_A": {"Ru": [2.63, 2.64, 2.64, 2.66, 2.68, 2.69, 2.69, 2.7, 2.73, 2.77, 2.79]}, "guest_Voronoi_volume_A3": 14.7, "largest_move_of_the_host_A": 0.07, "guest_Bader_charge_e": 0.85, "guest_Hirshfeld_moment_muB": 0.0, "segregation_energy_eV": -0.16}}, {"form": "in place of Ru, 1.6 Å from the plane", "such_places_per_nm2": 3.21, "r²SCAN": {"site_without_the_guest": {"neighbours": "11 Ru at a mean 2.71 Å", "Voronoi_volume_A3": 15.1}, "guest_to_neighbours_A": {"Ru": [2.64, 2.68, 2.7, 2.7, 2.72, 2.72, 2.73, 2.74, 2.79, 2.9, 2.94]}, "guest_Voronoi_volume_A3": 15.6, "largest_move_of_the_host_A": 0.06, "guest_Bader_charge_e": 0.82, "guest_Hirshfeld_moment_muB": 0.0, "segregation_energy_eV": -0.14}}, {"form": "in place of Ru, 0.9 Å from the plane", "such_places_per_nm2": 3.21, "r²SCAN": {"site_without_the_guest": {"neighbours": "10 Ru at a mean 2.63 Å", "Voronoi_volume_A3": 14.2}, "guest_to_neighbours_A": {"Ru": [2.34, 2.6, 2.64, 2.65, 2.67, 2.67, 2.68, 2.7, 2.77, 2.81]}, "guest_Voronoi_volume_A3": 14.4, "largest_move_of_the_host_A": 0.06, "guest_Bader_charge_e": 0.83, "guest_Hirshfeld_moment_muB": 0.0, "segregation_energy_eV": -0.1}}, {"form": "in place of Ru, 3.1 Å from the plane (the tightest site)", "such_places_per_nm2": 3.21, "r²SCAN": {"site_without_the_guest": {"neighbours": "12 Ru at a mean 2.65 Å", "Voronoi_volume_A3": 13.2}, "guest_to_neighbours_A": {"Ru": [2.59, 2.6, 2.61, 2.65, 2.65, 2.67, 2.68, 2.68, 2.69, 2.71, 2.72, 2.72]}, "guest_Voronoi_volume_A3": 13.4, "largest_move_of_the_host_A": 0.03, "guest_Bader_charge_e": 0.83, "guest_Hirshfeld_moment_muB": 0.0, "segregation_energy_eV": 0.09}}], "lowest_form": {"segregation_energy_eV": {"r²SCAN": -0.33, "PBEsol": -0.33, "RPBE": -0.28}, "agreement": "The methods agree on the sign. In r²SCAN, PBEsol and RPBE the boundary binds the guest. They span 0.05 eV, or 15% of the largest."}, "cohesion": {"method": "The cell is parted at the weakest cut that was found for the clean boundary (others may be as weak) by 13 Å of vacuum, with a dipole correction, and relaxed. The change in the work of separation is the guest's energy on the faces less that in its lowest form at the boundary (Rice and Wang's measure), so a positive one strengthens it and a negative one embrittles it. This is ideal brittle parting, with no plasticity, and it matters only as far as the guest gathers there. r²SCAN relaxed 5 of the potential's forms on the faces.", "lab_check": "This sort passed its lab check, of the sign of a guest's effect on cohesion in metals. Most of those measurements are loose, and the size of the change is unchecked.", "doubts": ["Some of these results are doubtful; see the notes after them."], "with_the_guest_in_its_lowest_form_on_or_just_under_either_face": {"form": "in place of Ru, 2.6 Å beneath the outermost plane of a face", "r²SCAN": {"site_without_the_guest": {"neighbours": "12 Ru at a mean 2.66 Å", "Voronoi_volume_A3": 13.2}, "guest_to_neighbours_A": {"Ru": [2.58, 2.58, 2.63, 2.65, 2.66, 2.66, 2.66, 2.66, 2.71, 2.74, 2.75, 2.75]}, "guest_Voronoi_volume_A3": 13.4, "largest_move_of_the_host_A": 0.04, "guest_Bader_charge_e": 0.91, "guest_Hirshfeld_moment_muB": 0.02, "change_in_work_function_eV": 0.01, "segregation_energy_eV": -0.33}, "PBEsol": {"guest_Hirshfeld_moment_muB": 0.0}, "RPBE": {"guest_Hirshfeld_moment_muB": 0.0}, "change_in_work_of_separation_eV_per_guest": {"r²SCAN": 0.0, "PBEsol": -0.03, "RPBE": -0.06}, "at_this_coverage": {"r²SCAN": {"J_m2": 0.0, "percent_of_the_clean_work": 0.0}}, "agreement": "In RPBE it lowers the work of separation of the boundary. In r²SCAN and PBEsol the value is within 0.05 eV of zero. They span 0.06 eV, or 100% of the largest."}, "with_the_guest_left_where_that_cut_finds_it": {"form": "in place of Ru, in the outermost plane of a face", "r²SCAN": {"site_without_the_guest": {"neighbours": "6 Ru at a mean 2.60 Å"}, "guest_to_neighbours_A": {"Ru": [2.53, 2.53, 2.54, 2.59, 2.66, 2.66]}, "largest_move_of_the_host_A": 0.03, "guest_Bader_charge_e": 0.63, "guest_Hirshfeld_moment_muB": 0.06, "change_in_work_function_eV": -0.07, "segregation_energy_eV": -0.11}, "PBEsol": {"guest_Hirshfeld_moment_muB": 0.0}, "RPBE": {"guest_Hirshfeld_moment_muB": 0.0}, "change_in_work_of_separation_eV_per_guest": {"r²SCAN": 0.22, "PBEsol": 0.13, "RPBE": 0.21}, "at_this_coverage": {"r²SCAN": {"J_m2": 0.04, "percent_of_the_clean_work": 0.7}}, "agreement": "The methods agree on the sign. In r²SCAN, PBEsol and RPBE it raises the work of this parting, which isn't the easiest. They span 0.09 eV, or 41% of the largest."}, "notes_on_the_results": {"doubts": ["In r²SCAN, on the faces, the cell without the guest is magnetic, which may be an artefact."]}}, "structure": {"about": "The lowest form at the boundary, relaxed in r²SCAN, in Å, from the guest outwards. The boundary is normal to z.", "cell": [[8.669, 6.17, 0.0], [-6.474, 6.17, 0.0], [0.0, 0.0, 24.867]], "atoms": "Mo 0.00 0.00 0.00; Ru 1.07 0.95 -2.00; Ru -2.32 -0.66 -0.79; Ru -1.85 1.56 1.06; Ru 1.74 -0.53 1.97; Ru 0.99 -2.48 0.35; Ru 0.65 1.87 1.87; Ru -0.79 -0.27 2.71; Ru -1.49 -2.22 1.12; Ru 2.74 -0.65 -0.80; Ru -0.44 -1.20 -2.76; Ru -1.48 1.19 -2.63; Ru -1.17 -3.16 -1.14; Ru 3.20 1.54 1.03; Ru 1.42 -2.86 -1.92; Ru -0.45 3.70 0.36; Ru -0.01 3.29 -1.90; Ru -3.30 -0.53 1.95; Ru 0.29 -2.66 2.92; Ru 2.44 2.99 -1.13; Ru -2.61 2.99 -1.12; Ru 2.10 -0.92 -3.48; Ru 3.55 -2.20 1.13; Ru -4.00 0.96 -1.97; Ru 3.58 1.19 -2.63; Ru 0.33 0.75 -4.53; Ru 2.12 3.96 1.13; Ru -2.96 -0.91 -3.46; Ru 2.49 1.39 3.70; Ru -1.13 3.51 2.92; Ru -2.57 1.40 3.71; Ru -0.04 1.68 4.44; Ru 1.03 -0.71 4.58; Ru -0.42 -4.63 1.03; Ru -4.08 -2.47 0.36; Ru -2.22 -2.37 3.60; Ru -5.00 -0.01 0.01; Ru -3.63 -2.88 -1.90; Ru 1.80 2.88 -3.71; Ru 4.26 -0.27 2.71; Ru 5.09 -0.01 0.01; Ru -4.41 1.84 1.86; Ru 2.82 -2.37 3.60; Ru -1.82 -3.29 -3.72; Ru 0.67 -3.00 -4.40; Ru 1.40 3.80 3.61; Ru -0.75 3.17 -4.40; Ru 4.61 -1.20 -2.73; Ru -1.49 -0.42 5.30; Ru -2.99 -4.33 1.85; Ru -0.05 -4.98 -2.64; Ru -1.13 -1.34 -5.37; Ru -3.25 2.87 -3.71; Ru 1.31 5.53 -0.78; Ru -2.18 1.05 -5.24; Ru 2.87 1.05 -5.23; Ru -4.02 -0.71 4.58; Ru -1.14 -4.78 3.70; Ru -0.42 -2.84 5.47; Ru -4.75 -2.67 2.92; Ru -5.49 -1.20 -2.73; Ru 0.66 5.25 -3.46; Ru 1.40 -1.06 -6.12; Ru 3.56 -0.42 5.30; Ru -5.84 -0.27 2.71; Ru 6.11 0.96 -1.96; Ru -4.71 0.75 -4.52; Ru -1.84 3.33 5.47; Ru 1.76 1.22 6.33; Ru 3.93 -1.34 -5.36; Ru -4.37 -3.00 -4.40; Ru 1.05 2.69 -6.26; Ru 5.01 1.68 4.44; Ru -5.09 1.68 4.44; Ru 2.10 -2.53 6.18; Ru 5.39 0.75 -4.52; Ru 6.79 -0.54 1.96; Ru 3.21 3.33 5.47; Ru -0.40 0.59 -7.14; Ru -3.65 -1.06 -6.11; Ru 0.68 3.64 6.18; Ru -3.29 1.22 6.33; Ru 0.29 -0.89 7.21; Ru -0.77 1.50 7.08; Ru -2.95 -2.53 6.18; Ru -0.75 -5.12 -5.24; Ru 2.48 -3.48 -6.26; Ru -2.57 -3.48 -6.26; Ru 2.50 4.83 -5.36; Ru 6.08 -0.71 4.59; Ru -0.05 -3.16 -6.98; Ru -1.48 3.01 -6.97; Ru -0.03 5.11 -6.11; Ru 2.12 0.88 -7.86; Ru -1.86 -4.95 6.33; Ru -2.23 -0.60 7.92; Ru -1.86 -1.52 -8.00; Ru 3.57 3.01 -6.97; Ru 4.28 1.50 7.08; Ru -6.54 -0.43 5.30; Ru 2.82 -0.60 7.92; Ru -2.92 0.88 -7.86; Ru 0.66 -4.67 7.08; Ru 4.65 0.59 -7.14; Ru -1.14 -3.01 8.04; Ru -4.76 -0.89 7.20; Ru 3.19 -1.52 -8.00; Ru 0.67 -1.23 -8.74; Ru 2.48 3.16 8.04; Ru -5.45 0.59 -7.14; Ru 5.34 -0.89 7.21; Ru -2.57 3.16 8.04; Ru 1.07 1.07 8.98; Ru 0.33 2.54 -8.83; Ru 1.36 -2.72 8.73; Ru -0.07 3.45 8.73; Ru 1.76 4.65 -8.00; Ru -1.50 -5.29 -7.86; Ru 1.76 -3.63 -8.83; Ru 1.39 5.57 7.92; Ru -1.11 0.44 -9.73; Ru -4.38 -1.23 -8.74; Ru -3.69 -2.72 8.72; Ru -0.41 -1.03 9.80; Ru -3.98 1.07 8.98; Ru -1.45 1.36 9.70; Ru -3.29 -3.63 -8.83; Ru -0.76 -3.34 -9.52; Ru -2.19 2.83 -9.52; Ru 2.86 2.83 -9.52; Ru 3.60 1.36 9.70; Ru 3.94 0.44 -9.73; Ru 5.71 -1.23 -8.74; Ru 1.41 0.70 -10.48; Ru 2.10 -0.80 10.47; Ru -0.02 -4.81 9.70; Ru 4.64 -1.03 9.80; Ru -2.95 -0.80 10.47; Ru 6.12 1.07 8.98; Ru 2.51 -1.68 -10.59; Ru -2.54 -1.68 -10.59; Ru 1.74 3.03 10.53; Ru -3.64 0.70 -10.48; Ru -1.88 -3.14 10.53; Ru -5.46 -1.03 9.80; Ru -3.31 3.03 10.53; Ru -0.06 -1.38 -11.40; Ru -6.15 0.44 -9.73; Ru 1.08 4.49 -10.59; Ru -0.40 2.38 -11.31; Ru 0.71 -2.84 11.30; Ru 0.42 0.80 11.65; Ru 0.67 5.37 10.47; Ru -0.71 3.33 11.30; Ru 1.03 -3.79 -11.31; Ru 6.46 0.70 -10.48; Ru -4.33 -2.84 11.30; Ru 4.65 2.38 -11.31; Ru 4.99 -1.38 -11.40; Ru 2.18 2.64 -12.08; Ru -4.63 0.80 11.65; Ru -5.10 -1.38 -11.40; Ru -1.94 0.18 -12.42; Ru -1.44 -3.53 -12.08; Ru -2.87 2.64 -12.08; Ru 3.11 0.18 -12.42; Ru 5.47 0.80 11.65; Ru -6.98 0.18 -12.42"}, "run_times": ["relaxations with the learned potential PET-MAD, which propose the guest's sites, 3 runs (96 to 168 atoms): 122 to 139 s each on 16 vCPUs (AMD EPYC).", "r²SCAN relaxation, 4 runs (96 to 97 atoms): 79 to 245 s each on 8 vCPUs (AMD EPYC).", "r²SCAN single point, with a search for lower electronic states, in the DFT code, 2 runs (96 atoms): 659 to 853 s each on 8 vCPUs (AMD EPYC).", "PBEsol stresses of the perfect crystal, for its lattice, in the DFT code (2 atoms): 13 s on 16 vCPUs (AMD EPYC).", "PBEsol single point, with a search for lower electronic states, in the DFT code, 2 runs (96 atoms): 295 to 467 s each on 8 vCPUs (AMD EPYC).", "RPBE stresses of the perfect crystal, for its lattice, in the DFT code (2 atoms): 13 s on 16 vCPUs (AMD EPYC).", "RPBE single point, with a search for lower electronic states, in the DFT code, 2 runs (96 atoms): 255 to 448 s each on 8 vCPUs (AMD EPYC).", "r²SCAN relaxation, 9 runs (168 atoms): 184 to 549 s each on 16 vCPUs (AMD EPYC, Intel Xeon).", "r²SCAN single point, with a search for lower electronic states, in the DFT code, 8 runs (168 atoms): 1,066 to 3,809 s each on 16 vCPUs (AMD EPYC, Intel Xeon).", "PBEsol single point, with a search for lower electronic states, in the DFT code, 2 runs (168 atoms): 880 to 2,208 s each on 16 vCPUs (AMD EPYC, Intel Xeon).", "RPBE single point, with a search for lower electronic states, in the DFT code, 2 runs (168 atoms): 891 to 2,227 s each on 16 vCPUs (AMD EPYC, Intel Xeon).", "r²SCAN relaxation, 2 runs (168 atoms): 35 to 38 s each on one H200.", "r²SCAN relaxation, in which at least one calculation stopped for want of memory, 9 runs: 458 to 3,385 s each on 16 vCPUs (AMD EPYC, Intel Xeon).", "r²SCAN relaxation, 9 runs (168 atoms): 603 to 1,937 s each on 32 vCPUs (AMD EPYC, AMD EPYC 9755, Intel Xeon).", "r²SCAN single point, with a search for lower electronic states, in the DFT code, 2 runs (168 atoms): 192 to 239 s each on one H200.", "r²SCAN single point, with a search for lower electronic states, in the DFT code, 4 runs (168 atoms): 3,955 to 6,660 s each on 32 vCPUs (AMD EPYC, AMD EPYC 9755, Intel Xeon).", "r²SCAN single point, with a search for lower electronic states, in the DFT code, 2 runs (168 atoms): 184 to 241 s each on one H100.", "PBEsol single point, with a search for lower electronic states, in the DFT code, 2 runs (168 atoms): 41 to 47 s each on one H100.", "PBEsol single point, with a search for lower electronic states, in the DFT code (168 atoms): 38 s on one H200.", "RPBE single point, with a search for lower electronic states, in the DFT code, 2 runs (168 atoms): 51 to 58 s each on one H100.", "RPBE single point, with a search for lower electronic states, in the DFT code (168 atoms): 48 s on one H200."]}